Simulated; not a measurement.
{"property": "energy of slip along a plane", "host": "TiB2", "host_structure": "AlB2-type", "slip": "slip by 1/3[1 1 -2 -3] on (0 1 -1 1)", "series": ["The slip by 1/3[1 1 -2 -3] on (0 1 -1 1) in AlB2-type crystals", "Slip in AlB2-type TiB2"], "definition": "It's the generalised stacking-fault energy: the excess over the perfect crystal, for each unit of area, as the crystal above a plane slips on that below. Its highest value is the unstable fault energy, and isn't a dislocation's Peierls barrier. On the straight path the atoms and the cell relax only along the normal. On the free path they also relax sideways, at right angles to the vector. No atom relaxes along the vector, and the plane keeps its smallest cell, so a lower route may exist. This slip was chosen for its wide gap and short vector, and needn't be one that the crystal uses. Where the plane has unlike gaps between its layers of atoms, the curve is for one of them, which the structure shows.", "method": "r²SCAN, with plane waves and PAW, in a leaning periodic cell of 33 atoms with no vacuum, and one slip plane in its 22 Å. The learned potential PET-MAD mapped 165 shifts, up to 1.6 Å to either side of the straight path, in each of 2 gaps between atomic planes, and chose the gap. Its lowest route gave the free path's starts. The plane waves faded out smoothly about a cutoff of 360 eV, with Gaussian smearing of 0.2 eV, and energies are taken to zero width. It was relaxed on 11×8×1 (generalised) k-points, and its energy is on 19×13×2 (generalised). The DFT code's search for lower electronic states ran on each final structure, on the coarser mesh, and included magnetic ones. PBEsol, RPBE and LDA repeated the highest points as single points on r²SCAN's structures, at 330, 330 and 330 eV. The structures were scaled by 0.995 for PBEsol, 1.008 for RPBE and 0.987 for LDA, which brings the pure host to that functional's own volume. There is no spin–orbit coupling, and no vibration or temperature. Neighbours are listed out to 2.13 Å, or to 1.22 times the nearest one's distance if that is more.", "known_errors": "The energy of slip hasn't been checked against measurements. Cells half as long again moved six curves' tops by 0.3% on average. A search on a wider grid, with about four times the points, found no lower unbroken path for any of 20 curves drawn at random.", "geometry_r2SCAN": {"vector_in_the_printed_cells_ang": [-1.512, -4.153, 0.0], "its_length_ang": 4.419, "gap_between_the_atomic_planes_ang": 1.355}, "straight_path": {"highest_energy_mJ_per_m2": {"r2SCAN": 4548, "PBEsol": 4441, "RPBE": 4183, "LDA": 4609}, "agreement": "The methods agree on the sign. They span 426, or 10% of their mean size.", "its_share_of_the_vector": 0.4, "steepest_slope_r2SCAN_GPa": 47.58, "curve_r2SCAN": {"share_of_the_vector": [0.062, 0.125, 0.188, 0.25, 0.312, 0.375, 0.4, 0.438, 0.5, 0.562, 0.625, 0.688, 0.75, 0.812, 0.875, 0.938], "energy_mJ_per_m2": [477, 1648, 2863, 3825, 4359, 4533, 4548, 4525, 4472, 4420, 4373, 4243, 3876, 2850, 1557, 451], "restoring_stress_GPa": [33.12, 46.88, 39.95, 28.5, 10.25, 2.35, -0.54, -2.15, -1.83, -1.35, -2.3, -7.46, -23.99, -44.72, -46.1, -30.86], "expansion_along_the_normal_ang": [0.0, 0.05, 0.13, 0.22, 0.27, 0.24, 0.23, 0.26, 0.36, 0.39, 0.36, 0.31, 0.28, 0.2, 0.11, 0.04], "shortest_distance_across_the_plane_ang": ["B–B 1.91", "B–B 2.18", "B–Ti 2.28", "B–Ti 2.34", "B–Ti 2.37", "B–B 2.35", "B–B 2.21", "B–B 2.07", "B–B 1.94", "B–B 1.86", "B–B 1.79", "B–B 1.76", "B–B 1.73", "B–B 1.69", "B–B 1.66", "B–B 1.67"]}, "at_the_highest_point_r2SCAN": {"on_the_coarser_mesh_mJ_per_m2": 4546, "nearest_inequivalent_atoms": [{"element": "B", "height_ang": -3.51, "neighbours_ang": "3 B at 1.748", "bader_charge_e": -0.79}, {"element": "Ti", "height_ang": -3.15, "neighbours_ang": "6 B at 2.376, 3 B at 2.389, 2 B at 2.412, 1 B at 2.424", "bader_charge_e": 1.53}, {"element": "B", "height_ang": -2.82, "neighbours_ang": "2 B at 1.748, 1 B at 1.795", "bader_charge_e": -0.83}, {"element": "B", "height_ang": -1.41, "neighbours_ang": "2 B at 1.746, 1 B at 1.795", "bader_charge_e": -0.6}, {"element": "Ti", "height_ang": -1.22, "neighbours_ang": "1 B at 2.293, 2 B at 2.315, 4 B at 2.358, 3 B at 2.401, 1 Ti at 2.645", "bader_charge_e": 1.44}, {"element": "B", "height_ang": -0.73, "neighbours_ang": "2 B at 1.746", "bader_charge_e": -0.76}], "cell_ang": [[3.025, 0.0, 0.0], [1.512, 4.153, 0.0], [-0.605, 0.925, 22.59]], "atoms_ang": ["B 1.512 0.699 0.852", "Ti 3.025 2.500 1.190", "B 0.000 0.148 1.529", "B 1.512 3.199 2.885", "Ti 1.512 0.848 3.223", "B 3.025 2.649 3.561", "B 3.025 1.547 4.918", "Ti 1.512 3.348 5.257", "B 1.512 0.996 5.590", "B 3.025 4.047 6.947", "Ti 3.025 1.695 7.302", "B 1.512 3.496 7.628", "B 1.512 2.395 9.046", "Ti 3.025 4.195 9.235", "B 3.025 1.844 9.721", "B 0.907 3.234 11.184", "Ti 0.907 0.882 11.670", "B 2.420 2.683 11.860", "B 2.420 1.581 13.277", "Ti 0.907 3.382 13.604", "B 0.907 1.030 13.959", "B 2.420 4.081 15.316", "Ti 2.420 1.730 15.648", "B 0.907 3.530 15.988", "B 0.907 2.429 17.344", "Ti 2.420 4.230 17.683", "B 2.420 1.878 18.020", "B 3.932 4.929 19.377", "Ti 0.907 2.577 19.716", "B 2.420 4.378 20.053", "B 2.420 3.276 21.409", "Ti 2.420 0.925 21.748", "B 0.907 2.726 22.086"]}}, "free_path": "It leapt 1.2 Å sideways between two points, past a ridge that wasn't calculated, so it gives no barrier.", "perfect_crystal_r2SCAN": {"space_group": "P6/mmm (191)", "unstrained_cell_to_which_the_indices_refer": {"a_ang": 3.025, "b_ang": 3.025, "c_ang": 3.222, "alpha": 90.0, "beta": 90.0, "gamma": 120.0}, "bulk_modulus_at_fixed_shape_and_sites_GPa": 263, "atoms": [{"element": "B", "neighbours_ang": "3 B at 1.746", "bader_charge_e": -0.77}, {"element": "Ti", "neighbours_ang": "12 B at 2.376", "bader_charge_e": 1.54}]}, "run_times": ["r²SCAN relaxation of the perfect crystal, in the DFT code (3 atoms): 19 s on 8 vCPUs (AMD EPYC).", "a search of paths of slip on the learned potential PET-MAD (18 atoms): 98 s on 16 vCPUs (AMD EPYC).", "r²SCAN single points of the perfect crystal, in the DFT code (33 atoms): 330 s on 8 vCPUs (AMD EPYC 9755).", "r²SCAN relaxations and single points along a slip, in the DFT code, 33 runs (33 atoms): 87 to 681 s each on 16 vCPUs (AMD EPYC, AMD EPYC 9755, Intel Xeon, Intel Xeon 6975P-C).", "PBEsol search for the perfect crystal's volume, in the DFT code (3 atoms): 17 s on 8 vCPUs (Intel Xeon).", "PBEsol single points on r²SCAN's structures, in the DFT code (33 atoms): 281 s on 16 vCPUs (Intel Xeon).", "RPBE search for the perfect crystal's volume, in the DFT code (3 atoms): 18 s on 8 vCPUs (Intel Xeon).", "RPBE single points on r²SCAN's structures, in the DFT code (33 atoms): 618 s on 16 vCPUs (Intel Xeon).", "LDA search for the perfect crystal's volume, in the DFT code (3 atoms): 17 s on 8 vCPUs (Intel Xeon).", "LDA single points on r²SCAN's structures, in the DFT code (33 atoms): 159 s on 16 vCPUs (AMD EPYC)."]}